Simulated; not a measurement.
{"material": "P-3m1 GeSb₄Te₇(0001) on F-43m CdSe(111)A", "family": "junctions of semiconductors and insulators", "design": {"substrate": "CdSe F-43m", "film": "GeSb4Te7", "fit": 1}, "method": "Our DFT code. r²SCAN+rVV10 with PAW at 480 eV and a dipole correction, on two stoichiometric slabs that meet at one interface, in vacuum. A metal's slab is about 12 Å thick, and another's about 18 to 22 Å, or less in the densest crystals. The learned potential PET-MAD, with D3, thins the strained film, relaxes each slab's far face, and searches the placings of a few stored endings. It moves a magnetic metal, and some other magnets, only as a whole, and those thin as a usual metal does. For up to three pairs of endings, DFT then relaxes up to 6 Å on each side of the interface, with the rest of the film rigid, and the same atoms of each slab alone. The values are those of the pair with the highest work of separation less the cost of its two cuts, which is the potential's less what the bare slabs gain in DFT. Band edges are the unstrained bulk crystals' in HSE06, plus spin–orbit shifts from r²SCAN in VASP where an element is as heavy as Cu (in a magnet, only with Se, Br, Te or I). They are lined up by the atoms' potentials in each slab's middle, and followed to the interface along any field there. Where a metal's carriers enter r²SCAN's own bands, they are read just behind the relaxed atoms. The crystals were relaxed once beforehand in VASP's r²SCAN+rVV10, and PET-MAD ranked their faces.", "check_against_measurements": {"summary": "The valence offsets were compared with published measurements on 103 pairs, whatever face was measured, and the conduction offsets on 40, many of them derived from measured gaps. They were 0.91 and 0.93 eV off (root mean square). Half of the valence offsets were within 0.38 eV, but 19 missed by over 1 eV, and the worst by 3.9 eV. Sorted afterwards, those with a face that is said to be made neutral by a partly filled plane, or with a warning of a field, did no better than predicting no change, and those with a gap of over 6 eV were about 1.2 eV off. The work and the dipole are unchecked. About a fifth of the library was added after this comparison: most of its magnets, ordered alloys and semimetals, every crystal of over 24 atoms, and those with Pr, Nd or a noble gas.", "properties": {"valence offset": {"bar": "missed, with a mean error in a change of 0.92 eV, against a bar of 0.35 and 1.76 for predicting no change", "least_change_taken_as_resolved": "0.95 eV"}, "conduction offset": {"bar": "missed, with a mean error in a change of 0.70 eV, against a bar of 0.35 and 1.42 for predicting no change", "least_change_taken_as_resolved": "0.95 eV"}}}, "known_limit": "Our DFT code often warns that a k-mesh, which is shifted off Γ, lacks the crystal's symmetry. For 107 bulk crystals with that warning, the HSE06 gaps were within 0.1 eV of VASP's. Its effect on the slabs is untested.", "no_result": "The band edges of bulk GeSb₄Te₇ couldn't be calculated, so no DFT was run on the interface. The electrons did not reach self-consistency.", "run_times": ["structure search with the learned potential PET-MAD and D3 (104 atoms): 218 s on 16 vCPUs (AMD EPYC).", "r²SCAN+rVV10 potentials and edges of a bulk crystal in our DFT code, 2 runs (2 to 12 atoms): 6 to 17 s each on 16 vCPUs (AMD EPYC, Intel Xeon).", "HSE06 band edges of a bulk crystal in our DFT code, 2 runs (2 to 12 atoms): 11 to 36 s each on 16 vCPUs (AMD EPYC, Intel Xeon)."]}